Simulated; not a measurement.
{"series": "Adsorption of OHx on 4H-SiC(0001), with one H on each top Si atom", "what_changes": "the number of H", "about": "These values are gathered from the members' own records, and the series may have further members that aren't given here. A pair of members is compared in the methods that have both. The methods disagree on it if two put it in opposite orders, each by more than any stated margin, and it's otherwise too close to tell if one is within that margin. Signs are counted likewise. A percentage is null where the mean size is within the margin. Agreement between methods doesn't show that they're right.", "quantities": [{"quantity": "adsorption energy, in eV", "methods_and_checks": ["Plane-wave PAW DFT, with one adsorbate in a periodic slab's cell. A learned potential proposed the poses, r²SCAN+rVV10 relaxed the best, and the other functionals took its lowest structure, which they relaxed again on metals and left as it was elsewhere, so another form may be lower in them. Each value is for the lowest structure found in which the adsorbate stays whole, counted from the clean slab and the free adsorbate, and is negative for binding. A member that reacted in every start, or in effect in its lowest structure, is missing. Reactions weren't searched for and no barrier was calculated, so a member with no remark on a lower product may be only metastable too. Members can also differ in their cell, as each one's coverage shows, and unlike surfaces in their slab's thickness and in how fully they're ended."], "members": [{"member": "O", "note": "1.0 per nm²; O bonded to the surface's Si at 1.61 Å, with 1 Si–C bond of the slab opened; the search also met a lower product of a reaction, at -6.29 eV in r²SCAN+rVV10; its class is unchecked against measurements", "r²SCAN+rVV10": -3.29, "rev-vdW-DF2": -3.53, "RPBE-D3": -3.03, "HSE06-D3": -3.17, "ωB97M-V": -3.28}, {"member": "OH", "note": "1.0 per nm²; O bonded to the surface's Si at 1.88 Å; on a denser k-mesh than usual; this state may have a partly filled band, so its energy may depend more than usual on the coverage; the search also met a lower product of a reaction, at -1.48 eV in r²SCAN+rVV10; its class is unchecked against measurements; its own record has a doubt", "r²SCAN+rVV10": -0.35, "rev-vdW-DF2": -0.66, "RPBE-D3": -0.33}, {"member": "H2O", "note": "1.0 per nm²; no bond to the surface; its class is unchecked against measurements", "r²SCAN+rVV10": -0.1, "rev-vdW-DF2": -0.09, "RPBE-D3": -0.11, "HSE06-D3": -0.12, "ωB97M-V": -0.1}], "agreement": {"margin": 0.05, "all methods": {"on_each_member's_sign": {"agree": 3, "disagree": 0}, "on_each_pair's_order": {"agree": 3, "disagree": 0}}, "rev-vdW-DF2 against r²SCAN+rVV10": {"on_each_member's_sign": {"agree": 3, "disagree": 0}, "on_each_pair's_order": {"agree": 3, "disagree": 0}, "mean_difference": -0.18, "mean_absolute_difference_as_percent_of_the_mean_size": 15.0, "mean_absolute_difference_in_changes_between_members_as_percent_of_their_mean_size": 10.0}, "RPBE-D3 against r²SCAN+rVV10": {"on_each_member's_sign": {"agree": 3, "disagree": 0}, "on_each_pair's_order": {"agree": 3, "disagree": 0}, "mean_difference": 0.09, "mean_absolute_difference_as_percent_of_the_mean_size": 7.8, "mean_absolute_difference_in_changes_between_members_as_percent_of_their_mean_size": 8.5}, "HSE06-D3 against r²SCAN+rVV10": {"on_each_member's_sign": {"agree": 2, "disagree": 0}, "on_each_pair's_order": {"agree": 1, "disagree": 0}, "mean_difference": 0.05, "mean_absolute_difference_as_percent_of_the_mean_size": 4.1, "mean_absolute_difference_in_changes_between_members_as_percent_of_their_mean_size": 4.4}, "ωB97M-V against r²SCAN+rVV10": {"on_each_member's_sign": {"agree": 2, "disagree": 0}, "on_each_pair's_order": {"agree": 1, "disagree": 0}, "mean_difference": 0.005, "mean_absolute_difference_as_percent_of_the_mean_size": 0.3, "mean_absolute_difference_in_changes_between_members_as_percent_of_their_mean_size": 0.3}}}]}